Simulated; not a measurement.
{"formula": "Cu3Cr9Se16", "space_group": "R3m", "property": "magnetic ground state among collinear orders", "method": {"name": "r²SCAN", "program": "dft", "known_error": "On metals of V to Ni other than oxides and halides in our tests, it told rightly whether a magnet has a net moment or is an antiferromagnet in 82 of 96, made strong magnets' net moments 14% too large on average, and gave moments to 13 of 22 that have no magnetic order. Its competing phases and elements may have used any of our builds. Put on one zero, their energies agreed within 0.13 meV per atom in nine of ten, but about one magnetic run in fifty ended in another state."}, "notes": ["The moments are spins alone, and a site's is that within a sphere whose radius is about 0.4 of its atom's shortest bond.", "A label such as Cu1 counts that element's sites, in the structure's order.", "The polarisation is averaged over about 0.1 eV.", "Moments that are too large can reverse the polarisation's sign, as they do in iron.", "In our tests r²SCAN made most magnetic metals' net moments too large, a few by over half. A weak moment can be several times too large, and even a large one may not be real.", "Without a U, r²SCAN can turn an insulating sulfide or selenide with moments into a metal, as r²SCAN did GaV₄S₈ in our tests, though most such metals had no gap in HSE06 either."], "caution": "Some of these results are doubtful; see the notes after them.", "structure": {"cell": {"a": 7.373, "c": 36.157}, "sites": [["Cu", "3a", 0, 0, 0], ["Cu", "3a", 0, 0, 0.1251], ["Cu", "3a", 0, 0, 0.5004], ["Cr", "3a", 0, 0, 0.3145], ["Cr", "3a", 0, 0, 0.6253], ["Cr", "3a", 0, 0, 0.8122], ["Cr", "9b", 0.165, 0.835, 0.3967], ["Cr", "9b", 0.1646, 0.8354, 0.8948], ["Se", "3a", 0, 0, 0.1911], ["Se", "3a", 0, 0, 0.4346], ["Se", "3a", 0, 0, 0.6922], ["Se", "3a", 0, 0, 0.9336], ["Se", "9b", 0.1548, 0.8452, 0.2696], ["Se", "9b", 0.1572, 0.8428, 0.7698], ["Se", "9b", 0.1762, 0.8238, 0.0227], ["Se", "9b", 0.1765, 0.8235, 0.5217]], "relaxed_in": "r²SCAN", "starting_structure": "a guess, made by putting other elements into another crystal's structure, and relaxing or resizing it with learned potentials"}, "values": {"magnetic_order": "ferromagnetic", "kind_of_order_is_decided_in_this_method": true, "net_moment_μB_per_formula_unit": 25.27, "magnetisation_T": 0.52, "site_moments_μB": {"Cu1": -0.16, "Cu2": -0.17, "Cu3": -0.18, "Cr1": 2.94, "Cr2": 3.18, "Cr3": 2.89, "Cr4": 2.9, "Cr5": 2.92, "Se1": -0.16, "Se2": -0.17, "Se3": -0.18, "Se4": -0.16, "Se5": -0.18, "Se6": -0.16, "Se7": -0.16, "Se8": -0.17}, "spin_polarisation_at_fermi_level_percent": 61, "list_of_orders": [{"order": "parallel spins", "energy_meV_per_magnetic_atom": 0}, {"order": "spins opposed in none of the Cr5–Cr5 pairs at 3.64 Å, none of the Cr1–Cr4 pairs at 3.65 Å, all of the Cr3–Cr5 pairs at 3.65 Å and none of the Cr3–Cr4 pairs at 3.67 Å", "energy_meV_per_magnetic_atom": 20}, {"order": "spins opposed in none of the Cr5–Cr5 pairs at 3.64 Å, none of the Cr1–Cr4 pairs at 3.65 Å, none of the Cr3–Cr5 pairs at 3.65 Å and all of the Cr3–Cr4 pairs at 3.67 Å", "energy_meV_per_magnetic_atom": 21}]}, "ground_state": {"method": "r²SCAN", "program": "dft", "energy_above_hull_meV_per_atom": 8}, "notes_on_the_results": {"notes": ["By their coarse meshes of k-points, the list's energies can be several meV off.", "This is the lowest state found from 36 collinear starts. The list's distances and energies, per Cr, are from rougher runs with fewer k-points, on the structure relaxed from parallel spins. With the two compared states relaxed and with the full k-points, the best other state lies 19.5 meV per Cr higher. The list leaves out further states, from +27 up.", "It isn't a half-metal: the minority spin has a gap of 1.14 eV, but the Fermi level lies 0.13 eV below it."]}}